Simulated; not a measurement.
{"property": "nucleation of a metal on a surface: a small cluster, flat against heaped", "metal": "Mn", "atoms": 4, "substrate": "TiN(111), with a full layer of F in the places of the next N", "series": ["Mn clusters on TiN(111), with a full layer of F in the places of the next N, by the number of atoms", "Clusters of 4 atoms on TiN(111), with a full layer of F in the places of the next N, by the metal", "Clusters of 4 Mn atoms, by the substrate"], "slab": "The slab was cut from the bulk crystal, with 7 atomic layers, of which 4 are Ti. The lowest 3 are held at the bulk's places. A held layer of O covers its back. Its cell has 108 atoms. The full, ordered layer is an idealised ending.", "method": "Plane-wave PAW DFT, with a dipole correction, a 3×3 k-mesh and 0.15 eV of Gaussian smearing, from which the energies are extrapolated to none. r²SCAN+rVV10 (cutoff 570 eV) chose the structures. RPBE (510 eV) and PBEsol (510 eV) relaxed those again wherever they give a value, with no wider search. All are on r²SCAN+rVV10's lattice. In the DFT code each final energy had a search for lower electronic states with collinear spins, which doesn't try every magnetic order. There is no spin–orbit, zero-point or thermal term, and no vibrations were calculated. The free atom is in each method's lowest state, which needn't be the real atom's.", "search": "The learned potentials PET-MAD-S v1.6.0 and PET-OMat-S v1.0.0 (with D3) and a third one relaxed 510 random, grown and altered starts, and any that split or came within 4.3 Å of its periodic image was dropped. r²SCAN+rVV10 at 450 eV on a 2×2 k-mesh shifted off Γ began to relax 25 of their low structures, and went on with 9, of which 3 had the full settings. A potential also chose some of the relaxations' steps, but every structure here ends on DFT's own forces (at most 0.06 eV/Å, or 0.08 in the other relaxed methods).", "definitions": "A cluster is heaped if an atom sits on top of others, or stands over 1.2 Å above one and clearly further from the slab, so an upright one counts. Any other is called flat, and can be tilted, puckered or even three-dimensional. Either may be a saddle. One under which a bond of the slab has parted counts apart, as reacted. Reactions, alloying and defects weren't searched for. But for their difference, the energies are of the lower of flat and heaped, and a positive binding is a gain.", "known_errors": "This method missed our own marks against measurements. In r²SCAN+rVV10, dimers' binding on metals had a median error of 47% (0.09 eV; always guessing the measured median gives 34%), too strong in 6 of 14, with the right sign in 10 of 11 changes over 0.1 eV. Lone atoms' binding, nearly all on metals, had a median error of 26% (0.53 eV; always guessing the measured median gives 15%), too strong in 21 of 26, with the right sign in 48 of 62 changes over 0.1 eV. Whether the flat cluster of six is the lower gave the observed wetting in 50 of 59 pairs, and wrongly said 'wets' in 9 and 'does not wet' in 0, while guessing that metals alone are wetted gets 50. No nitride, silica or passivated face was among these. A search of twice the effort from another seed, on 25 random pairs of this sort, ended over 0.1 eV lower for 8 of 129 structures and as much higher for 1 (by at most 1.2 eV, or 11% of that one's binding against free atoms). It found 6 forms that the first hadn't, and missed 3. With a denser mesh (and a metal one layer thicker) or a wider sheet, the binding per atom of 12 clusters of four against free atoms moved by at most 0.09 eV (2%). Heaped less flat moved by at most 0.11 eV (10% of its mean size), but for one case whose new search missed the lowest heap, by 2.0 eV.", "doubts": ["Some of these results are doubtful; see the notes after them."], "energies_eV": {"heaped less flat, for the whole cluster (positive if flat is lower)": {"r²SCAN+rVV10": -0.54, "PBEsol": -0.67}, "binding per atom, against lone adatoms": {"r²SCAN+rVV10": 1.19, "PBEsol": 1.45}, "binding of the last atom, against a lone adatom": {"r²SCAN+rVV10": 2.15, "PBEsol": 2.45}, "binding per atom, against free atoms": {"r²SCAN+rVV10": 1.34, "RPBE": 1.06, "PBEsol": 1.56}, "binding against two clusters, of 2 and 2 atoms": {"r²SCAN+rVV10": 2.12, "RPBE": 2.31, "PBEsol": 3.28}}, "agreement_on_the_sign": {"heaped less flat, for the whole cluster (positive if flat is lower)": "all 2 methods agree", "binding per atom, against lone adatoms": "all 2 methods agree"}, "changes_of_form": ["In RPBE the flat cluster became heaped."], "reacted_over_the_lowest_intact_in_r²SCAN+rVV10_eV": -0.6, "structures_in_r²SCAN+rVV10": {"surface_cell_ang": [[10.35, 0.0], [-5.17, 8.96]], "flat": {"shape": "planar", "raised_atoms": 0, "distances_between_neighbours_ang": [2.65, 2.65, 2.74, 2.74, 2.78], "each_atom's_nearest_in_the_slab_ang": ["F 2.27", "F 2.22", "F 2.27", "F 2.23"], "heights_over_the_clean_slab's_highest_atom_but_H_ang": [2.32, 2.33, 2.34, 2.35], "largest_move_of_a_slab_atom_but_H_ang": 0.14, "bader_charge_e": 1.07, "atoms'_Hirshfeld_moments_muB": [4.5, -4.9, 4.5, 4.7], "moment_of_the_cell_muB": 9.0, "work_function_eV": 3.54, "binding_within_the_cluster_lifted_off_and_frozen_eV": 3.32, "binding_of_that_frozen_cluster_to_the_slab_eV": 1.47, "distance_to_its_periodic_image_ang": 5.7, "atoms_from_its_middle_ang": ["Mn 0.02 -1.39 -0.01", "Mn 2.28 0.00 0.00", "Mn 0.03 1.39 0.00", "Mn -2.33 0.00 0.01"], "nearest_slab_atoms_ang": ["F 2.55 0.01 -2.20", "F -2.68 0.02 -2.19", "F -0.09 1.54 -2.25", "F -0.09 -1.52 -2.27"]}, "heaped": {"shape": "three-dimensional", "raised_atoms": 1, "distances_between_neighbours_ang": [2.58, 2.58, 2.58, 2.8, 2.81, 2.81], "each_atom's_nearest_in_the_slab_ang": ["F 2.11", "F 2.11", "F 4.49", "F 2.11"], "heights_over_the_clean_slab's_highest_atom_but_H_ang": [2.28, 2.27, 4.28, 2.27], "largest_move_of_a_slab_atom_but_H_ang": 0.2, "bader_charge_e": 0.99, "atoms'_Hirshfeld_moments_muB": [4.6, 4.6, -4.9, 4.6], "moment_of_the_cell_muB": 8.9, "work_function_eV": 3.46, "binding_within_the_cluster_lifted_off_and_frozen_eV": 4.14, "binding_of_that_frozen_cluster_to_the_slab_eV": 1.2, "distance_to_its_periodic_image_ang": 8.0, "atoms_from_its_middle_ang": ["Mn 0.81 1.41 -0.50", "Mn -1.62 0.00 -0.50", "Mn 0.00 -0.01 1.50", "Mn 0.81 -1.40 -0.50"], "nearest_slab_atoms_ang": ["F 0.92 -1.57 -2.61", "F -1.82 0.01 -2.61", "F 0.92 1.59 -2.60"]}, "reacted": {"shape": "planar", "distances_between_neighbours_ang": [2.47, 2.47, 2.49, 2.5, 3.08], "each_atom's_nearest_in_the_slab_ang": ["F 1.77", "F 1.85", "F 1.77", "F 1.91"], "heights_over_the_clean_slab's_highest_atom_but_H_ang": [1.17, 0.85, 1.18, 1.18], "slab_bonds_parted": {"F–Ti": 9}, "largest_move_of_a_slab_atom_but_H_ang": 2.82, "bader_charge_e": 1.13, "atoms'_Hirshfeld_moments_muB": [3.7, -3.3, 3.7, -4.1], "moment_of_the_cell_muB": 0.8, "work_function_eV": 5.22, "distance_to_its_periodic_image_ang": 6.5, "atoms_from_its_middle_ang": ["Mn -0.01 -1.54 0.08", "Mn -1.92 0.00 -0.25", "Mn -0.02 1.54 0.08", "Mn 1.95 0.01 0.09"], "nearest_slab_atoms_ang": ["F -0.17 2.62 1.47", "F -0.17 -2.63 1.46", "F -3.76 -0.01 -0.07", "F 3.75 -0.01 -0.55", "Ti 0.91 0.00 -2.27", "Ti -1.62 1.47 -2.35", "Ti -1.62 -1.48 -2.35", "Ti -4.10 -0.01 -2.12", "Ti 0.95 -2.90 -2.29", "Ti 0.95 2.89 -2.29", "Ti 3.46 1.38 -2.22", "Ti 3.46 -1.39 -2.22", "F -2.52 3.05 -1.12", "F -2.52 -3.06 -1.12", "F 0.11 4.48 -1.14", "F 0.11 -4.49 -1.14", "F 2.74 -3.08 -1.11", "F 2.75 3.08 -1.11"]}}, "lone_adatom": {"binding_against_the_free_atom_eV": {"r²SCAN+rVV10": 0.15, "PBEsol": 0.11}, "in_r²SCAN+rVV10": {"each_atom's_nearest_in_the_slab_ang": ["F 2.29"], "heights_over_the_clean_slab's_highest_atom_but_H_ang": [2.38], "largest_move_of_a_slab_atom_but_H_ang": 0.1, "bader_charge_e": 0.33, "atoms'_Hirshfeld_moments_muB": [5.2], "moment_of_the_cell_muB": 5.2, "work_function_eV": 4.1}}, "free_atom's_unpaired_electrons": {"r²SCAN+rVV10": 5.0, "RPBE": 5.0, "PBEsol": 5.0}, "clean_slab_in_r²SCAN+rVV10": {"work_function_eV": 4.28}, "other_runs": "Those of the lone adatom, the clean slab and the other references are in this pair's record of two atoms, and each smaller cluster's in its own.", "notes_on_the_results": {"doubts": ["With 3 and 4 Mn a reacted structure lies lower in r²SCAN+rVV10, so the intact ones that the energies use are only metastable.", "The program questioned the state or energy of the flat cluster in r²SCAN+rVV10 (unconfirmed_state)."]}, "run_times": ["relaxations with a learned potential, and not DFT, 5 runs (112 atoms): 1 to 15 s each on one shared H100.", "search for a cluster's structures on the learned potential PET-MAD-S v1.6.0 (112 atoms): 1,664 s on 8 vCPUs (AMD EPYC).", "search for a cluster's structures on the learned potential PET-OMat-S v1.0.0 (112 atoms): 1,083 s on 8 vCPUs (AMD EPYC).", "r²SCAN+rVV10 points of a first look at a cluster, in the DFT code, 8 runs (112 atoms): 17 to 21 s each on one H100.", "r²SCAN+rVV10 points of a first look at a cluster (first steps chosen on PET-MAD-S v1.6.0, corrected to them), in the DFT code, 5 runs (112 atoms): 32 to 59 s each on one H100.", "r²SCAN+rVV10 points of a first look at a cluster (first steps chosen on PET-OMat-S v1.0.0, corrected to them), in the DFT code, 12 runs (112 atoms): 24 to 33 s each on one H100.", "r²SCAN+rVV10 points that relax a cluster (first steps chosen on PET-OMat-S v1.0.0, corrected to them), in the DFT code, 7 runs (112 atoms): 24 to 54 s each on one H100.", "r²SCAN+rVV10 points that relax a cluster (first steps chosen on PET-MAD-S v1.6.0, corrected to them), in the DFT code (112 atoms): 44 s on one H100.", "r²SCAN+rVV10 points that relax a cluster, in the DFT code (112 atoms): 26 s on one H100.", "r²SCAN+rVV10 points that relax a cluster, with the search for lower states (first steps chosen on PET-OMat-S v1.0.0, corrected to them), in the DFT code (112 atoms): 190 s on one H100.", "r²SCAN+rVV10 points that relax a cluster, with the search for lower states, in the DFT code (112 atoms): 189 s on one H100.", "r²SCAN+rVV10 points that relax a cluster, with the search for lower states (first steps chosen on PET-MAD-S v1.6.0, corrected to them), in the DFT code (112 atoms): 109 s on one H100.", "RPBE points that relax a cluster, with the search for lower states (first steps chosen on PET-OMat-S v1.0.0, corrected to them), in the DFT code (112 atoms): 229 s on one H100.", "RPBE points that relax a cluster, with the search for lower states, in the DFT code, 2 runs (112 atoms): 43 to 61 s each on one H100.", "PBEsol points that relax a cluster, with the search for lower states (first steps chosen on PET-OMat-S v1.0.0, corrected to them), in the DFT code (112 atoms): 79 s on one H100.", "r²SCAN+rVV10 single points of a cluster lifted off its slab, with the search for lower states, in the DFT code, 2 runs (4 atoms): 12 to 21 s each on one H100.", "PBEsol points that relax a cluster, with the search for lower states, in the DFT code (112 atoms): 76 s on one H100."]}